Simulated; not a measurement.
{"series": "Adsorption of the methylaluminium chlorides on AlN(10-10), with one F on each top Al and one H on each top N", "what_changes": "the number of Cl", "about": "These values are gathered from the members' own records, and the series may have further members that aren't given here. A pair of members is compared in the methods that have both. The methods disagree on it if two put it in opposite orders, each by more than any stated margin, and it's otherwise too close to tell if one is within that margin. Signs are counted likewise. A percentage is null where the mean size is within the margin. Agreement between methods doesn't show that they're right.", "quantities": [{"quantity": "adsorption energy, in eV", "methods_and_checks": ["Plane-wave PAW DFT, with one adsorbate in a periodic slab's cell. A learned potential proposed the poses, r²SCAN+rVV10 relaxed the best, and the other functionals took its lowest structure, which they relaxed again on metals and left as it was elsewhere, so another form may be lower in them. Each value is for the lowest structure found in which the adsorbate stays whole, counted from the clean slab and the free adsorbate, and is negative for binding. A member that reacted in every start, or in effect in its lowest structure, is missing. Reactions weren't searched for and no barrier was calculated, so a member with no remark on a lower product may be only metastable too. Members can also differ in their cell, as each one's coverage shows, and unlike surfaces in their slab's thickness and in how fully they're ended."], "members": [{"member": "AlMe3", "note": "1.1 per nm²; Al bonded to the surface's F at 2.02 Å; counted from the monomer, though its vapour can be largely dimers; its class is unchecked against measurements", "r²SCAN+rVV10": -0.96, "rev-vdW-DF2": -0.75, "RPBE-D3": -0.73, "HSE06-D3": -0.99, "ωB97M-V": -0.96}, {"member": "AlMe2Cl", "note": "1.1 per nm²; Al bonded to the surface's F at 1.94 Å, hydrogen-bonded; counted from the monomer, though its vapour can be largely dimers; its class is unchecked against measurements", "r²SCAN+rVV10": -1.18, "rev-vdW-DF2": -0.97, "RPBE-D3": -0.91, "HSE06-D3": -1.23, "ωB97M-V": -1.19}, {"member": "AlCl3", "note": "1.1 per nm²; Al bonded to the surface's F at 1.86 Å, hydrogen-bonded; counted from the monomer, though its vapour can be largely dimers; its class is unchecked against measurements", "r²SCAN+rVV10": -1.4, "rev-vdW-DF2": -1.15, "RPBE-D3": -1.1, "HSE06-D3": -1.47, "ωB97M-V": -1.41}], "agreement": {"margin": 0.05, "all methods": {"on_each_member's_sign": {"agree": 3, "disagree": 0}, "on_each_pair's_order": {"agree": 3, "disagree": 0}}, "rev-vdW-DF2 against r²SCAN+rVV10": {"on_each_member's_sign": {"agree": 3, "disagree": 0}, "on_each_pair's_order": {"agree": 3, "disagree": 0}, "mean_difference": 0.223, "mean_absolute_difference_as_percent_of_the_mean_size": 18.9, "mean_absolute_difference_in_changes_between_members_as_percent_of_their_mean_size": 9.1}, "RPBE-D3 against r²SCAN+rVV10": {"on_each_member's_sign": {"agree": 3, "disagree": 0}, "on_each_pair's_order": {"agree": 3, "disagree": 0}, "mean_difference": 0.267, "mean_absolute_difference_as_percent_of_the_mean_size": 22.6, "mean_absolute_difference_in_changes_between_members_as_percent_of_their_mean_size": 15.9}, "HSE06-D3 against r²SCAN+rVV10": {"on_each_member's_sign": {"agree": 3, "disagree": 0}, "on_each_pair's_order": {"agree": 3, "disagree": 0}, "mean_difference": -0.05, "mean_absolute_difference_as_percent_of_the_mean_size": 4.2, "mean_absolute_difference_in_changes_between_members_as_percent_of_their_mean_size": 9.1}, "ωB97M-V against r²SCAN+rVV10": {"on_each_member's_sign": {"agree": 3, "disagree": 0}, "on_each_pair's_order": {"agree": 3, "disagree": 0}, "mean_difference": -0.00667, "mean_absolute_difference_as_percent_of_the_mean_size": 0.6, "mean_absolute_difference_in_changes_between_members_as_percent_of_their_mean_size": 2.3}}}]}